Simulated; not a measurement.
{"material": "P2₁/m PbTi₃O₇(001) on P-3m1 HfS₂(0001)", "family": "junctions of semiconductors and insulators", "design": {"substrate": "HfS2", "film": "PbTi3O7", "fit": 1}, "method": "One abrupt interface between two stoichiometric slabs in vacuum, at 0 K, with the film strained to the substrate. Indices are on the axes of each space group's standard setting. Each crystal was relaxed beforehand in r²SCAN+rVV10 in VASP. The learned potential PET-MAD ranked its faces and endings, and with D3 chose the arrangement, and but for magnetic metals and some other magnets set the film's thinning and inner displacements and each slab's far face, which DFT holds as they are. r²SCAN+rVV10 in our DFT code (PAW, 480 eV, dipole correction) relaxed up to 6 Å on each side of the interface, and the same atoms of each slab alone, for up to three pairs of endings. The values are those of the pair with the highest work of separation less the cost of its two cuts, which is the potential's less what the bare slabs gain in DFT. Band edges are those of the unstrained bulk crystals in HSE06, plus any spin–orbit shift from r²SCAN in VASP, lined up by the atoms' potentials in each slab's middle, and followed to the interface along any field there.", "check_against_measurements": {"summary": "The valence offsets were compared with published measurements on 103 pairs, whatever face was measured, and the conduction offsets on 40, many of them derived from measured gaps. They were 0.91 and 0.93 eV off (root mean square). Half of the valence offsets were within 0.38 eV, but 19 missed by over 1 eV, and the worst by 3.9 eV. Sorted afterwards, those with a face that is said to be made neutral by a partly filled plane, or with a warning of a field, did no better than predicting no change, and those with a gap of over 6 eV were about 1.2 eV off. The work and the dipole are unchecked. About a fifth of the library was added after this comparison: most of its magnets, ordered alloys and semimetals, every crystal of over 24 atoms, and those with Pr, Nd or a noble gas.", "properties": {"valence offset": {"bar": "missed, with a mean error in a change of 0.92 eV, against a bar of 0.35 and 1.76 for predicting no change", "least_change_taken_as_resolved": "0.95 eV"}, "conduction offset": {"bar": "missed, with a mean error in a change of 0.70 eV, against a bar of 0.35 and 1.42 for predicting no change", "least_change_taken_as_resolved": "0.95 eV"}}}, "warnings": ["Nothing tests how far the two crystals would react in time, or whether this interface could be grown. Other faces, endings or oxygen contents can give very different values."], "substrate": {"formula": "HfS2", "space_group": "P-3m1", "lattice_lengths_A": [3.63, 3.63, 5.885], "face": "(0001)", "cells_in_the_ending": 1, "outer_planes_before_relaxing": "S, Hf at 1.4 Å, S at 2.9 Å", "on_the_relaxed_bare_face": "each element's outermost atom lies at a depth of 0.0 Å for S and 1.4 Å for Hf", "hse06_gap_eV": 1.85, "r2scan_rvv10_gap_without_spin_orbit_coupling_eV": 1.33, "spin_orbit_coupling_included": true, "bare_ionisation_energy_eV": 6.81, "bare_electron_affinity_eV": 4.96}, "film": {"formula": "PbTi3O7", "space_group": "P2_1/m", "lattice_lengths_A": [6.585, 3.808, 10.722], "face": "(001)", "cells_in_the_ending": 1, "outer_planes_before_relaxing": "O, TiO at 0.8 Å, O at 1.0 Å, Ti at 1.6 Å", "on_the_relaxed_bare_face": "each element's outermost atom lies at a depth of 0.0 Å for O, 0.8 Å for Ti and 6.1 Å for Pb", "note": "The lattice lengths are the unstrained crystal's, and the bare levels the strained film's.", "hse06_gap_eV": 3.29, "r2scan_rvv10_gap_without_spin_orbit_coupling_eV": 2.32, "spin_orbit_coupling_included": true, "bare_ionisation_energy_eV": 7.23, "bare_electron_affinity_eV": 3.94}, "fit": "1 cell of PbTi₃O₇(001) on 2 of HfS₂(0001), with [010] along [11-20], in 22.8 Å² and 68 atoms; the film is strained by −4.5% and −4.7% in the plane and +4.7% along its normal", "values": {"valence_offset_eV": 0.3, "conduction_offset_eV": 1.74, "work_of_separation_J_per_m2": 0.37, "shortest_distance_across_A": 3.0, "interface_dipole_eV": 0.72, "alignment": "staggered (type II), with the lower conduction edge in HfS₂ and the higher valence edge in PbTi₃O₇"}, "standard_errors": {}, "definitions": {"valence_offset_eV": "The film's valence edge less the substrate's.", "conduction_offset_eV": "The film's conduction edge less the substrate's.", "work_of_separation_J_per_m2": "The energy to part the interface into two relaxed slabs, with the film still strained.", "shortest_distance_across_A": "The shortest distance between an atom of the substrate and one of the film.", "interface_dipole_eV": "How far joining raises the film's levels against the substrate's, from where a common vacuum level puts them."}, "search": ["the learned potential PET-MAD, with D3's dispersion, relaxed 32 placings of 2 pairs of endings, and has a work of separation of 0.47 J/m² for this one", "HfS₂ ends, before relaxing and in one cell of its face, in S, Hf at 1.4 Å, S at 2.9 Å", "PbTi₃O₇ ends, before relaxing and in one cell of its face, in O, TiO at 0.8 Å, O at 1.0 Å, Ti at 1.6 Å"], "other_endings": ["in the same DFT with PbTi₃O₇ ending in PbO, TiO at 0.9 Å, O at 1.3 Å, O₂ at 2.5 Å, which ranks 0.05 J/m² behind: valence offset +0.63 eV, conduction offset +2.07 eV, dipole +0.00 eV and work of separation 0.33 J/m², with a bare ionisation energy of 6.18 eV for PbTi₃O₇ and O–S nearest across (its joined cell's furthest atom, of O, moved 0.65 Å)"], "bonding": "shortest distance across 3.00 Å (Ti–S, the film's atom first); contacts within 1.17 times their covalent radii and 0.7 Å of both atoms' shortest: Ti–S 4.4 per nm² at 3.00 Å", "structure": {"cell_A": [[3.63, 0.0, 0.0], [0.0, 6.287, 0.0], [0.0, 0.0, 57.6]], "symbols": "S Hf S S Hf S S Hf S S Hf S S Hf S S Hf S S Hf S S Hf S O Pb Ti O O O O Ti Pb O O Ti O O Ti O O Ti O O Ti O O Pb Ti O O O O Ti Pb O O Ti O O Ti O O Ti O O Ti O", "substrate_atoms": 24, "positions_from_the_learned_potential_A": [[1.81, 1.04, 6.87], [3.62, 6.27, 8.3], [3.63, 2.09, 9.74], [1.81, 1.05, 12.75], [0.0, 0.0, 14.18], [-0.0, 2.1, 15.62], [1.81, 1.05, 18.63], [0.0, 0.0, 20.07], [-0.0, 2.1, 21.5], [1.82, 1.07, 24.5], [0.0, 0.06, 25.93], [0.0, 2.13, 27.36], [3.63, 4.18, 6.87], [1.81, 3.13, 8.3], [1.81, 5.23, 9.74], [3.63, 4.19, 12.75], [1.81, 3.14, 14.18], [1.81, 5.24, 15.62], [3.63, 4.19, 18.63], [1.81, 3.14, 20.07], [1.81, 5.24, 21.5], [0.01, 4.24, 24.52], [1.82, 3.16, 25.94], [1.82, 5.27, 27.38], [1.79, 2.52, 50.73], [3.59, 0.83, 50.52], [1.78, 3.77, 49.49], [3.6, 3.73, 49.01], [1.79, 5.61, 49.66], [3.6, 1.12, 48.18], [1.79, 2.99, 47.59], [3.6, 2.78, 47.24], [1.79, 6.2, 47.25], [3.6, 4.61, 46.48], [3.6, 2.35, 45.34], [3.6, 4.29, 44.7], [3.61, 6.15, 44.37], [1.79, 4.24, 44.19], [3.61, 1.43, 43.64], [1.79, 1.67, 43.1], [3.6, 3.45, 42.73], [1.79, 3.69, 42.19], [3.6, 0.87, 41.63], [1.79, 5.25, 41.45], [1.79, 0.83, 41.13], [1.79, 2.74, 40.5], [1.79, 0.5, 39.33], [3.6, 5.14, 39.03], [1.79, 2.32, 38.52], [3.6, 2.06, 38.16], [1.79, 4.04, 37.9], [3.6, 5.91, 36.81], [1.79, 1.61, 36.56], [3.6, 1.34, 36.2], [1.79, 4.81, 35.68], [3.6, 3.16, 35.39], [3.6, 0.94, 34.25], [3.61, 2.84, 33.56], [3.6, 4.71, 33.39], [1.79, 2.82, 33.02], [3.6, 6.24, 32.61], [1.79, 0.11, 32.07], [3.6, 1.93, 31.6], [1.79, 2.19, 30.95], [3.6, 5.44, 30.73], [1.79, 3.66, 30.01], [1.79, 5.54, 30.26], [1.79, 0.94, 29.59]], "relaxed_positions_A": [[1.81, 1.04, 6.87], [3.62, 6.27, 8.3], [3.63, 2.09, 9.74], [1.81, 1.05, 12.75], [0.0, 0.0, 14.18], [0.0, 2.1, 15.62], [1.81, 1.05, 18.63], [0.0, 0.0, 20.07], [0.0, 2.1, 21.5], [1.81, 1.05, 24.46], [-0.0, 0.02, 25.9], [-0.0, 2.1, 27.33], [3.63, 4.18, 6.87], [1.81, 3.13, 8.3], [1.81, 5.23, 9.74], [3.63, 4.19, 12.75], [1.81, 3.14, 14.18], [1.81, 5.24, 15.62], [3.63, 4.19, 18.63], [1.81, 3.14, 20.07], [1.81, 5.24, 21.5], [-0.0, 4.21, 24.48], [1.81, 3.13, 25.91], [1.81, 5.24, 27.35], [1.79, 2.54, 50.79], [3.6, 0.85, 50.57], [1.79, 3.79, 49.55], [3.6, 3.75, 49.07], [1.79, 5.64, 49.71], [3.6, 1.14, 48.23], [1.79, 3.01, 47.65], [3.6, 2.8, 47.29], [1.79, 6.22, 47.31], [3.6, 4.63, 46.53], [3.6, 2.37, 45.4], [3.61, 4.31, 44.75], [3.61, 6.17, 44.42], [1.79, 4.26, 44.25], [3.61, 1.45, 43.69], [1.79, 1.69, 43.15], [3.61, 3.47, 42.79], [1.79, 3.72, 42.24], [3.61, 0.9, 41.69], [1.79, 5.27, 41.51], [1.79, 0.85, 41.19], [1.79, 2.76, 40.55], [1.79, 0.52, 39.38], [3.61, 5.16, 39.09], [1.79, 2.35, 38.57], [3.61, 2.08, 38.21], [1.79, 4.06, 37.96], [3.61, 5.93, 36.86], [1.79, 1.63, 36.61], [3.61, 1.36, 36.25], [1.79, 4.83, 35.74], [3.61, 3.18, 35.44], [3.61, 0.96, 34.29], [3.61, 2.85, 33.61], [3.61, 4.72, 33.45], [1.79, 2.83, 33.04], [3.61, 6.26, 32.67], [1.79, 0.12, 32.12], [3.61, 1.93, 31.64], [1.79, 2.19, 30.99], [3.61, 5.44, 30.79], [1.79, 3.66, 30.04], [1.79, 5.55, 30.33], [1.79, 0.93, 29.63]], "largest_force_eV_per_A": 0.036}, "notes_on_the_results": {"warnings": ["In the slab of PbTi₃O₇, the elements' potentials have shifted from the bulk's by amounts that differ by 0.36 eV, and their mean places its edges."]}, "run_times": ["structure search with the learned potential PET-MAD and D3 (68 atoms): 158 s on 16 vCPUs (AMD EPYC).", "r²SCAN+rVV10 potentials and edges of a bulk crystal in our DFT code, 2 runs (3 to 22 atoms): 5 to 18 s each on 16 vCPUs (AMD EPYC).", "HSE06 band edges of a bulk crystal in our DFT code (3 atoms): 8 s on 16 vCPUs (AMD EPYC).", "HSE06 band edges of a bulk crystal in our DFT code (22 atoms): 10 s on 60 vCPUs (AMD EPYC).", "r²SCAN+rVV10 relaxation of a slab in our DFT code, 5 runs (24 to 68 atoms): 22 to 336 s each on 16 vCPUs (AMD EPYC, Intel Xeon).", "r²SCAN+rVV10 single point of a slab in our DFT code, 5 runs (24 to 68 atoms): 10 to 144 s each on 16 vCPUs (AMD EPYC, Intel Xeon)."]}